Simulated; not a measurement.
{"formula": "GdSb3O9", "space_group": "P2_1/m", "property": "relaxed structure and formation energy", "method": {"name": "r²SCAN", "program": "dft", "known_error": "On oxides and halides in our tests, it missed measured formation enthalpies by 0.07 eV per atom and volumes by 1% on average. Its competing phases and elements may have used any of our builds. Put on one zero, their energies agreed within 0.13 meV per atom in nine of ten, but about one magnetic run in fifty ended in another state."}, "notes": ["A learned potential took the relaxation's first steps, and DFT finished it. No distortion of lower symmetry was looked for, except any that an order of spins or orbitals brings, so the crystal may be unstable against one.", "The values with spin–orbit coupling rest on a further run, with no atom moved and the spins started along c. All the others leave it out.", "The hull is built from a list of measured and predicted phases of these elements, in the same method. Most of those were relaxed by a learned potential and then loosely by DFT, which in a few left the potential's cell as it was.", "A label such as Sb1 counts that element's sites, in the structure's order.", "The formation energy is relative to ferromagnetic hcp Gd, rhombohedral Sb and O₂ molecules.", "The gap in r²SCAN is typically 20 to 30% too narrow, by our tests.", "r²SCAN can choose the wrong magnetic order, or give one to a crystal that really has none."], "values": {"formation_energy_eV_per_atom": -1.97, "energy_above_hull_meV_per_atom": 0, "cohesive_energy_eV_per_atom": 4.83, "band_gap_eV": 2.3, "gap_is_direct": true, "least_direct_gap_eV": 2.3, "density_g_per_cm3": 6.87, "volume_Å3_per_atom": 12.4, "magnetic_order": "antiferromagnetic", "kind_of_order_is_decided_in_this_method": true, "net_moment_μB_per_formula_unit": 0.0, "formation_energy_with_spin_orbit_eV_per_atom": -1.96, "band_gap_with_spin_orbit_eV": 2.31, "dimensions_of_bonding": 3, "is_polar": false, "nearest_neighbours_Å": {"Sb–O": 1.88, "Gd–O": 2.35}, "neighbours": {"Gd": "8 O at 2.35 to 2.50 Å", "Sb1 and Sb2": "6 O at 1.88 to 2.10 Å [SbO₆ octahedron, uneven bonds, angles 77 to 107°]", "O1 and O6": "2 Sb at 1.88 to 1.96 Å (142 to 143° apart)", "O2, O3 and O4": "2 Sb at 1.96 to 2.03 Å (130 to 144° apart) and 1 Gd at 2.35 to 2.41 Å", "O5": "2 Sb at 2.05 and 2.10 Å (103° apart) and 2 Gd at 2.40 and 2.50 Å"}, "shortest_distances_of_other_pairs_Å": {"Sb–Sb": 3.25, "Gd–Sb": 3.43, "Gd–Gd": 3.89}, "lowest_mixture_of_other_formulas": [{"formula": "Sb2O5", "space_group": "C2/c", "share_of_atoms": 0.538, "formation_energy_eV_per_atom": -1.415}, {"formula": "GdSbO4", "space_group": "P2_1/c", "share_of_atoms": 0.462, "formation_energy_eV_per_atom": -2.573, "structure_is_by_analogy": true}], "energy_above_that_mixture_meV_per_atom": -20}, "structure": {"cell": {"a": 5.375, "b": 7.443, "c": 8.075, "beta": 93.67}, "sites": [["Gd", "2e", 0.0333, 0.25, 0.4356], ["Sb", "2a", 0, 0, 0], ["Sb", "4f", 0.471, 0.0051, 0.699], ["O", "2e", 0.112, 0.25, 0.987], ["O", "2e", 0.3435, 0.25, 0.658], ["O", "2e", 0.4153, 0.25, 0.309], ["O", "4f", 0.1469, 0.5586, 0.7806], ["O", "4f", 0.2663, 0.5392, 0.4719], ["O", "4f", 0.3198, 0.5648, 0.114]], "relaxed_in": "r²SCAN", "before_relaxation": {"source": "a guess, made by putting other elements into another crystal's structure, and relaxing or resizing it with learned potentials", "space_group": "P2_1/m", "cell": {"a": 5.365, "b": 7.44, "c": 8.091, "beta": 93.78}, "sites": [["Gd", "2e", 0.0325, 0.25, 0.4326], ["Sb", "2a", 0, 0, 0], ["Sb", "4f", 0.4706, 0.0057, 0.6986], ["O", "2e", 0.1164, 0.25, 0.9904], ["O", "2e", 0.3392, 0.25, 0.6585], ["O", "2e", 0.4184, 0.25, 0.3097], ["O", "4f", 0.1474, 0.5589, 0.7816], ["O", "4f", 0.2663, 0.5399, 0.4722], ["O", "4f", 0.3188, 0.5669, 0.1149]]}}, "notes_on_the_results": {"notes": ["The lowest orders that were compared lie within 1 meV per magnetic atom of each other, so in this method the crystal would order only below about 10 K, if at all, unless other pairs of spins couple more strongly.", "Through its 8 O, Gd shares edges with 2 Gd and 6 Sb, and corners with 4 Sb. Through its 6 O, Sb1 shares corners with 2 Gd and 6 Sb (Sb–O–Sb 130 to 143°). Through its 6 O, Sb2 shares edges with 3 Gd and 1 Sb, and corners with 1 Gd and 4 Sb (Sb–O–Sb 130 to 144°).", "Another structure of this formula, one built by analogy in space group Cmcm, lies 10 meV per atom above the crystal.", "The relaxed crystal is itself among the listed phases, one built by analogy with a form of GdTa₃O₉.", "The band gap is direct, at Γ. The valence bands are as high at a point near k = (0.2, 0.25, −0.33), to within 0.01 eV. Here k is in the reciprocal axes of the conventional cell."]}, "run_times": {"relaxation_and_ground_state": ["The learned potential PET-OMat, first guess at the structure, which DFT may not use (26 atoms): 10 s on 4 vCPUs (AMD EPYC).", "r²SCAN single point, 12 runs (spin-polarised): from 9 s (52 atoms, 18 k-points, light settings) to 67 s (26 atoms, 126 k-points) on 16 vCPUs, summing to 4.6 min.", "r²SCAN single point, 3 runs (26 atoms, 24 k-points, spin-polarised, light settings): 11 to 15 s each on 4 vCPUs (AMD EPYC), summing to 37 s.", "r²SCAN relaxation (26 atoms, 36 k-points, spin-polarised, 6 steps): 21 s on 16 vCPUs (Intel Xeon).", "r²SCAN single point with band energies, 3 runs (26 atoms, spin-polarised): from 11 s (24 k-points, bands at 15 k-points) to 1.9 min (126 k-points, bands at 74 k-points) on 16 vCPUs, summing to 3.4 min.", "r²SCAN+SOC single point with band energies (26 atoms, 24 k-points, bands at 15 k-points): 71 s on 16 vCPUs (Intel Xeon).", "Together these used 2.6 vCPU-hours."]}}